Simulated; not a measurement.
{"subject": "Segregation of Cu to the Σ9 (221)[1-10] symmetric tilt boundary of Al (fcc)", "series": ["Guests at the Σ9 (221)[1-10] symmetric tilt boundary of Al (fcc), in which the guest changes", "Cu at the grain boundaries of Al (fcc), in which the boundary changes", "Cu at the Σ9 (221)[1-10] symmetric tilt boundary of fcc metals, in which the host changes"], "method": "Plane-wave PAW r²SCAN, at a cutoff of 450 eV, with no spin–orbit coupling, zero-point energy or entropy. The periodic cell has 160 sites and one guest for every 0.96 nm² of the boundary, 10.2 Å from its images. Its size is fixed, and its second boundary, whose atoms are held, is 13.7 Å away. The learned potential PET-MAD proposed forms at the boundary from 21 starts. r²SCAN relaxed 6 of those forms, mostly the likeliest to be lowest. The perfect crystal, in a cell of 256 sites, was searched likewise. The starts had the guest both on sites and in holes, and an atom that it replaces goes to the perfect crystal. A guest beside a vacancy wasn't tried, and a large one may lie lower there. Relaxations ran to 0.015 eV/Å, looser than the program's default, on 4 k-points with a Gaussian smearing of 0.25 eV. Each energy is a single point on 22 k-points, at a smearing of 0.15 eV, with a search for lower electronic states, extrapolated to no smearing. In those the program solves a few k-points and interpolates to the rest, which isn't its default, and the search's trials take a coarser mesh. The other cells' meshes are about as dense. The other methods are such single points on r²SCAN's lowest structures, scaled to their own volume of Al: PBEsol (360 eV, lengths × 1.0048) and RPBE (360 eV, lengths × 1.0177). Neighbours are an element's atoms up to 1.25 times as far as its nearest. A Bader charge is left out where the program warned that the basins are ill-defined. A segregation energy is a form's energy less that of the guest's lowest form in the perfect crystal, so a negative one means that the boundary binds it. Whether the guest would dissolve or precipitate isn't tested.", "known_errors": "In our tests on 14 cases in metals, twice the area moved the lowest segregation energy by 0.04 eV on average (6% of the mean size, and at most 0.20 eV), and the change in the work of separation by 0.05 eV on average (5% of the mean size, and at most 0.39 eV). Harder searches on other potentials found a form over 0.05 eV lower, in the bulk or at the boundary, in none of 40 random cases, and on the faces in 1 of 40.", "lab_check": "This sort missed its lab check, of segregation energies in metals. Differences between guests' enthalpies in one metal were off by 0.43 eV, or 139% of their measured size. The median of three of our higher-energy boundaries stood for a polycrystal. Ours is the lowest site's energy at 0 K, while a measurement is made hot, and averages over many sites.", "clean_boundary": {"method": "r²SCAN", "crystal": "fcc", "sigma": 9, "disorientation_deg": 38.94, "energy_J_m2": 0.585, "excess_volume_A": 0.42, "work_of_separation_J_m2": 1.55, "roomiest_hole_radius_A": 2.22, "roomiest_hole_radius_in_the_bulk_A": 2.0, "repeat_in_coincidence_cells": 1, "found_by": "A search of 1,382 trials on interatomic potentials, ranked by the learned PET-MAD, varied the grains' slide, the boundary's number of atoms and its repeat, at the crystal's composition. r²SCAN relaxed the lowest candidates, and this is the lowest of those that ended soundly, or the simplest that ties with it. Another form lies within 3% of its energy."}, "in_the_perfect_crystal": [{"form": "in place of Al", "r²SCAN": {"site_without_the_guest": {"neighbours": "12 Al at a mean 2.82 Å", "Voronoi_volume_A3": 15.9}, "guest_to_neighbours_A": {"Al": [2.78, 2.78, 2.78, 2.78, 2.78, 2.78, 2.78, 2.78, 2.78, 2.78, 2.78, 2.78]}, "guest_Voronoi_volume_A3": 15.2, "largest_move_of_the_host_A": 0.04, "guest_Bader_charge_e": -0.78}}, {"form": "interstitial", "r²SCAN": {"nearest_site_of_the_clean_cell_A": 1.99, "guest_to_neighbours_A": {"Al": [2.3, 2.3, 2.3, 2.3, 2.3, 2.3]}, "guest_Voronoi_volume_A3": 12.1, "largest_move_of_the_host_A": 0.31, "guest_Bader_charge_e": -3.14, "above_the_lowest_eV": 1.73}}], "at_the_boundary": [{"form": "interstitial, 0.5 Å from the plane", "such_places_per_nm2": 8.36, "r²SCAN": {"nearest_site_of_the_clean_cell_A": 2.11, "guest_to_neighbours_A": {"Al": [2.37, 2.42, 2.42, 2.46, 2.54, 2.54, 2.55, 2.55]}, "guest_Voronoi_volume_A3": 13.2, "largest_move_of_the_host_A": 0.26, "segregation_energy_eV": -0.36}}, {"form": "in place of Al, 0.6 Å from the plane", "such_places_per_nm2": 8.36, "r²SCAN": {"site_without_the_guest": {"neighbours": "10 Al at a mean 2.79 Å", "Voronoi_volume_A3": 16.9}, "guest_to_neighbours_A": {"Al": [2.55, 2.6, 2.6, 2.62, 2.72, 2.72, 2.76, 2.76, 2.79, 2.8]}, "guest_Voronoi_volume_A3": 15.0, "largest_move_of_the_host_A": 0.28, "segregation_energy_eV": -0.21}}, {"form": "in place of Al, 1.2 Å from the plane (the roomiest site)", "such_places_per_nm2": 8.36, "r²SCAN": {"site_without_the_guest": {"neighbours": "10 Al at a mean 2.80 Å", "Voronoi_volume_A3": 17.5}, "guest_to_neighbours_A": {"Al": [2.57, 2.62, 2.63, 2.63, 2.73, 2.73, 2.77, 2.78, 2.78, 2.78]}, "guest_Voronoi_volume_A3": 15.6, "largest_move_of_the_host_A": 0.24, "segregation_energy_eV": -0.14}}, {"form": "in place of Al, 3.2 Å from the plane (the tightest site)", "such_places_per_nm2": 8.36, "r²SCAN": {"site_without_the_guest": {"neighbours": "12 Al at a mean 2.82 Å", "Voronoi_volume_A3": 15.8}, "guest_to_neighbours_A": {"Al": [2.66, 2.71, 2.72, 2.75, 2.76, 2.78, 2.79, 2.8, 2.8, 2.82, 2.85, 2.86]}, "guest_Voronoi_volume_A3": 15.1, "largest_move_of_the_host_A": 0.08, "segregation_energy_eV": 0.01}}, {"form": "in place of Al, 2.5 Å from the plane", "such_places_per_nm2": 8.36, "r²SCAN": {"site_without_the_guest": {"neighbours": "11 Al at a mean 2.82 Å", "Voronoi_volume_A3": 17.0}, "guest_to_neighbours_A": {"Al": [2.68, 2.71, 2.73, 2.74, 2.74, 2.75, 2.75, 2.8, 2.8, 2.8, 2.81]}, "guest_Voronoi_volume_A3": 15.7, "largest_move_of_the_host_A": 0.14, "segregation_energy_eV": 0.01}}, {"form": "in place of Al, 3.9 Å from the plane", "such_places_per_nm2": 8.36, "r²SCAN": {"site_without_the_guest": {"neighbours": "12 Al at a mean 2.83 Å", "Voronoi_volume_A3": 16.1}, "guest_to_neighbours_A": {"Al": [2.72, 2.76, 2.77, 2.77, 2.77, 2.78, 2.78, 2.78, 2.78, 2.79, 2.84, 2.85]}, "guest_Voronoi_volume_A3": 15.2, "largest_move_of_the_host_A": 0.12, "segregation_energy_eV": 0.03}}], "lowest_form": {"segregation_energy_eV": {"r²SCAN": -0.36, "PBEsol": -0.4, "RPBE": -0.28}, "agreement": "The methods agree on the sign. In r²SCAN, PBEsol and RPBE the boundary binds the guest. They span 0.12 eV, or 30% of the largest."}, "cohesion": {"method": "The cell is parted at the weakest cut that was found for the clean boundary (others may be as weak) by 13 Å of vacuum, with a dipole correction, and relaxed. The change in the work of separation is the guest's energy on the faces less that in its lowest form at the boundary (Rice and Wang's measure), so a positive one strengthens it and a negative one embrittles it. This is ideal brittle parting, with no plasticity, and it matters only as far as the guest gathers there. r²SCAN relaxed 5 of the potential's forms on the faces.", "lab_check": "This sort passed its lab check, of the sign of a guest's effect on cohesion in metals. Most of those measurements are loose, and the size of the change is unchecked.", "with_the_guest_in_its_lowest_form_on_or_just_under_either_face": {"form": "in place of Al, 0.2 Å beneath the outermost plane of a face", "r²SCAN": {"site_without_the_guest": {"neighbours": "7 Al at a mean 2.79 Å"}, "guest_to_neighbours_A": {"Al": [2.44, 2.56, 2.56, 2.61, 2.61, 2.79, 2.79]}, "largest_move_of_the_host_A": 0.25, "guest_Bader_charge_e": -1.33, "change_in_work_function_eV": 0.06, "segregation_energy_eV": -0.12}, "change_in_work_of_separation_eV_per_guest": {"r²SCAN": 0.23, "PBEsol": 0.29, "RPBE": 0.12}, "at_this_coverage": {"r²SCAN": {"J_m2": 0.04, "percent_of_the_clean_work": 2.5}}, "agreement": "The methods agree on the sign. In r²SCAN, PBEsol and RPBE it raises the work of separation of the boundary. They span 0.17 eV, or 59% of the largest."}, "with_the_guest_left_where_that_cut_finds_it": {"form": "added, 0.3 Å beyond the outermost plane of a face", "r²SCAN": {"guest_to_neighbours_A": {"Al": [2.36, 2.5, 2.51, 2.53, 2.53]}, "largest_move_of_the_host_A": 0.33, "guest_Bader_charge_e": -1.63, "change_in_work_function_eV": 0.06, "segregation_energy_eV": 0.22}, "change_in_work_of_separation_eV_per_guest": {"r²SCAN": 0.58, "PBEsol": 0.58, "RPBE": 0.37}, "at_this_coverage": {"r²SCAN": {"J_m2": 0.1, "percent_of_the_clean_work": 6.3}}, "agreement": "The methods agree on the sign. In r²SCAN, PBEsol and RPBE it raises the work of this parting, which isn't the easiest. They span 0.21 eV, or 36% of the largest."}}, "structure": {"about": "The lowest form at the boundary, relaxed in r²SCAN, in Å, from the guest outwards. The boundary is normal to z.", "cell": [[5.649, 8.474, 0.0], [-5.649, 8.474, 0.0], [0.0, 0.0, 27.466]], "atoms": "Cu 0.00 0.00 0.00; Al 0.00 -0.77 -2.24; Al -1.49 -0.21 1.90; Al 1.49 -0.21 1.90; Al 0.00 2.17 1.17; Al -1.44 1.63 -1.32; Al 1.43 1.63 -1.32; Al 1.42 -2.11 -0.10; Al -1.43 -2.11 -0.10; Al 0.00 -2.67 2.32; Al 2.84 -0.70 -2.05; Al -2.85 -0.70 -2.05; Al -2.85 2.11 1.14; Al 2.85 2.11 1.14; Al 0.00 1.19 3.81; Al 0.00 4.06 -0.73; Al 1.42 0.71 -4.05; Al -1.43 0.71 -4.06; Al 1.42 -3.07 -2.75; Al -1.43 -3.07 -2.75; Al -0.01 -4.40 -0.71; Al 2.82 -2.65 2.29; Al -2.82 -2.65 2.29; Al 0.00 3.02 -3.34; Al -4.25 -0.20 1.75; Al 4.25 -0.20 1.75; Al 4.23 1.61 -1.28; Al -4.24 1.61 -1.28; Al 4.22 -2.14 -0.11; Al -1.41 -1.22 4.41; Al 1.41 -1.22 4.41; Al 1.42 3.54 3.06; Al -1.42 3.54 3.06; Al 2.84 1.19 3.81; Al -2.84 1.19 3.81; Al 2.82 4.04 -0.73; Al -2.83 4.04 -0.73; Al 0.00 -1.68 -4.78; Al 2.83 3.03 -3.35; Al -2.84 3.03 -3.35; Al 2.83 -1.65 -4.72; Al -2.83 -1.65 -4.72; Al 4.24 0.70 -4.04; Al -4.25 0.71 -4.04; Al -1.41 -4.95 3.06; Al 1.41 -4.95 3.06; Al 0.00 -3.54 5.07; Al -4.23 -1.21 4.36; Al 4.24 -1.21 4.36; Al 1.40 5.41 -2.75; Al -1.41 5.41 -2.75; Al 0.00 5.83 2.28; Al 0.00 -5.43 -3.33; Al 0.00 2.10 -6.03; Al 0.00 0.22 6.41; Al -1.42 2.60 5.74; Al 1.42 2.60 5.74; Al 0.00 -6.38 1.12; Al 1.41 6.34 -0.11; Al -2.82 -3.53 5.06; Al 2.83 -3.54 5.06; Al -1.41 -4.03 -5.37; Al 1.42 -4.03 -5.37; Al 1.42 -0.25 -6.71; Al -1.41 -0.25 -6.71; Al -2.83 2.10 -6.04; Al 2.83 2.10 -6.04; Al -2.83 0.22 6.41; Al 2.83 0.21 6.41; Al 0.00 4.94 5.05; Al -1.41 4.45 -5.37; Al 1.41 4.45 -5.37; Al -1.41 -2.14 7.07; Al 1.42 -2.14 7.08; Al 0.00 -2.61 -7.39; Al -4.24 -0.25 -6.71; Al 4.24 -0.25 -6.71; Al -0.01 7.78 -2.03; Al 0.00 -7.30 3.78; Al 0.00 6.82 -4.71; Al -2.82 -2.60 -7.37; Al 2.83 -2.60 -7.36; Al -1.41 -5.88 5.75; Al 1.41 -5.88 5.75; Al -1.41 1.64 8.40; Al 1.42 1.64 8.40; Al 0.00 3.99 7.73; Al 0.00 -6.37 -6.03; Al 0.01 1.15 -8.70; Al -1.40 3.50 -8.03; Al 1.42 3.50 -8.03; Al 0.00 -4.48 7.75; Al 0.01 -0.73 9.07; Al -2.82 3.99 7.74; Al 2.83 3.99 7.74; Al -2.82 1.15 -8.70; Al 2.83 1.15 -8.70; Al 0.00 5.88 -7.37; Al -2.82 -0.73 9.07; Al 2.83 -0.73 9.07; Al -4.23 1.64 8.40; Al -1.41 -4.98 -8.03; Al 1.42 -4.98 -8.03; Al 4.24 1.64 8.40; Al -1.41 -1.18 -9.38; Al 1.42 -1.18 -9.38; Al -1.41 6.34 7.06; Al 1.41 6.34 7.06; Al -1.41 -3.08 9.74; Al 1.42 -3.08 9.74; Al -4.23 -1.18 -9.38; Al 4.24 -1.18 -9.38; Al 0.00 -8.26 6.40; Al 0.01 -3.56 -9.98; Al 0.01 3.06 10.42; Al -2.82 -3.56 -9.97; Al 2.84 -3.56 -9.97; Al -1.40 2.55 -10.71; Al 1.42 2.55 -10.71; Al 0.01 4.91 -9.97; Al -1.40 0.68 11.02; Al 1.42 0.68 11.02; Al -2.82 3.06 10.42; Al -1.41 5.40 9.74; Al 2.83 3.06 10.42; Al 1.42 5.40 9.74; Al 0.01 -7.32 -8.70; Al 0.01 0.25 -11.42; Al 0.01 -5.41 10.42; Al -2.82 0.25 -11.42; Al 2.83 0.25 -11.42; Al -4.23 0.68 11.02; Al 4.25 0.68 11.01; Al 0.01 -1.68 11.75; Al 0.01 7.74 9.06; Al -2.82 -1.68 11.75; Al 2.83 -1.68 11.75; Al -1.40 -2.18 -11.97; Al 1.42 -2.18 -11.97; Al -1.40 -5.92 -10.71; Al 1.42 -5.92 -10.71; Al -1.40 -3.99 12.46; Al 1.42 -3.99 12.46; Al 0.01 2.06 13.02; Al 0.01 4.01 -12.61; Al -1.40 4.49 12.46; Al 1.42 4.49 12.46; Al 0.01 -4.46 -12.61; Al -2.82 2.06 13.02; Al 2.83 2.06 13.02; Al -2.82 4.01 -12.61; Al 2.83 4.01 -12.61; Al 0.01 6.79 11.75; Al -1.40 6.29 -11.97; Al 1.42 6.29 -11.97; Al -1.40 -0.23 13.66; Al 1.42 -0.23 13.66; Al 0.01 -8.22 -11.42; Al -4.23 -0.23 13.66; Al 4.25 -0.23 13.66; Al 0.01 -6.42 13.02"}, "run_times": ["relaxations with the learned potential PET-MAD, which propose the guest's sites, 3 runs (160 to 256 atoms): 155 to 245 s each on 16 vCPUs (AMD EPYC, Intel Xeon).", "r²SCAN relaxation, 23 runs (159 to 257 atoms): 42 to 300 s each on 8 vCPUs (AMD EPYC, Intel Xeon).", "r²SCAN single point, with a search for lower electronic states, in the DFT code, 11 runs (160 to 257 atoms): 18 to 31 s each on one H200.", "PBEsol stresses of the perfect crystal, for its lattice, in the DFT code (1 atoms): 4 s on 16 vCPUs (AMD EPYC).", "PBEsol single point, with a search for lower electronic states, in the DFT code, 5 runs (160 to 256 atoms): 15 to 21 s each on one H200.", "RPBE stresses of the perfect crystal, for its lattice, in the DFT code (1 atoms): 4 s on 16 vCPUs (AMD EPYC).", "RPBE single point, with a search for lower electronic states, in the DFT code, 6 runs (160 to 256 atoms): 15 to 21 s each on one H200.", "r²SCAN single point, with a search for lower electronic states, in the DFT code (160 atoms): 134 s on 16 vCPUs (AMD EPYC).", "r²SCAN single point, with a search for lower electronic states, in the DFT code, 2 runs (160 atoms): 20 to 23 s each on one H100.", "PBEsol single point, with a search for lower electronic states, in the DFT code (161 atoms): 15 s on one H100.", "PBEsol single point, with a search for lower electronic states, in the DFT code (160 atoms): 110 s on 16 vCPUs (AMD EPYC).", "RPBE single point, with a search for lower electronic states, in the DFT code (160 atoms): 123 s on 16 vCPUs (AMD EPYC)."]}